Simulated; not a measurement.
{"material": "P-3m1 Bi₄GeTe₇(0001) on P-3m1 SbTe(0001)", "family": "junctions of semiconductors and insulators", "design": {"substrate": "SbTe", "film": "Bi4GeTe7", "fit": 1}, "method": "Our DFT code. r²SCAN+rVV10 with PAW at 480 eV and a dipole correction, on two stoichiometric slabs that meet at one interface, in vacuum. A metal's slab is about 12 Å thick, and another's about 18 to 22 Å, or less in the densest crystals. The learned potential PET-MAD, with D3, thins the strained film, relaxes each slab's far face, and searches the placings of a few stored endings. It moves a magnetic metal, and some other magnets, only as a whole, and those thin as a usual metal does. For up to three pairs of endings, DFT then relaxes up to 6 Å on each side of the interface, with the rest of the film rigid, and the same atoms of each slab alone. The values are those of the pair with the highest work of separation less the cost of its two cuts, which is the potential's less what the bare slabs gain in DFT. Band edges are the unstrained bulk crystals' in HSE06, plus spin–orbit shifts from r²SCAN in VASP where an element is as heavy as Cu (in a magnet, only with Se, Br, Te or I). They are lined up by the atoms' potentials in each slab's middle, and followed to the interface along any field there. Where a metal's carriers enter r²SCAN's own bands, they are read just behind the relaxed atoms. The crystals were relaxed once beforehand in VASP's r²SCAN+rVV10, and PET-MAD ranked their faces.", "check_against_measurements": {"summary": "The valence offsets were compared with published measurements on 103 pairs, whatever face was measured, and the conduction offsets on 40, many of them derived from measured gaps. They were 0.91 and 0.93 eV off (root mean square). Half of the valence offsets were within 0.38 eV, but 19 missed by over 1 eV, and the worst by 3.9 eV. Sorted afterwards, those with a face that is said to be made neutral by a partly filled plane, or with a warning of a field, did no better than predicting no change, and those with a gap of over 6 eV were about 1.2 eV off. The work and the dipole are unchecked. About a fifth of the library was added after this comparison: most of its magnets, ordered alloys and semimetals, every crystal of over 24 atoms, and those with Pr, Nd or a noble gas.", "properties": {"valence offset": {"bar": "missed, with a mean error in a change of 0.92 eV, against a bar of 0.35 and 1.76 for predicting no change", "least_change_taken_as_resolved": "0.95 eV"}, "conduction offset": {"bar": "missed, with a mean error in a change of 0.70 eV, against a bar of 0.35 and 1.42 for predicting no change", "least_change_taken_as_resolved": "0.95 eV"}}}, "no_result": "The band edges of bulk SbTe couldn't be calculated, so no DFT was run on the interface. The electrons did not reach self-consistency.", "run_times": ["structure search with the learned potential PET-MAD and D3 (24 atoms): 114 s on 16 vCPUs (AMD EPYC).", "r²SCAN+rVV10 potentials and edges of a bulk crystal in our DFT code, 2 runs (12 atoms): 6 to 7 s each on 16 vCPUs (AMD EPYC).", "HSE06 band edges of a bulk crystal in our DFT code, 2 runs (12 atoms): 29 to 38 s each on 16 vCPUs (AMD EPYC).", "a step, with no result, 2 runs: 416 to 763 s each on 16 vCPUs (AMD EPYC)."]}